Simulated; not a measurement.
{"formula": "Y2(SeO3)3", "space_group": "P6_3/m", "property": "Bader charges", "method": {"name": "r²SCAN, with Bader's analysis of the density", "program": "our DFT code", "known_error": "In our tests on over 100 crystals, our DFT code's and VASP's mean charges of an element differed by 0.01 e in the median, and by about 0.3 e at most, in perchlorates, where our DFT code's match a calculation with all the electrons."}, "notes": ["A Bader charge is not an oxidation state: in a salt it's usually smaller, and in an alloy it also counts how the atoms share the space.", "Our own script averages the atoms' charges, and gives any maximum of the density on a bond between two like atoms of a non-metal or metalloid to those atoms.", "The remaining notes are on the crystal's structure and ground state.", "The gap in r²SCAN is typically 20 to 30% too narrow, by our tests."], "caution": "The crystal's structure or ground state is in some doubt; see the notes after the results.", "values": {"mean_charges_e": {"Y": 2.33, "Se": 2.12, "O": -1.23}, "mean_basin_volumes_Å3": {"Y": 13.1, "Se": 19.4, "O": 18.3}}, "structure": {"cell": {"a": 8.57, "c": 8.173}, "sites": [["Y", "4f", "1/3", "2/3", 0.0388], ["Se", "6h", 0.297, 0.0279, 0.25], ["O", "6h", 0.1403, 0.4916, 0.25], ["O", "12i", 0.1503, 0.7334, 0.5884]], "relaxed_in": "r²SCAN", "starting_structure": "a guess, made by putting other elements into another crystal's structure, and relaxing or resizing it with learned potentials"}, "ground_state": {"method": "r²SCAN", "program": "our DFT code", "energy_above_hull_meV_per_atom": 48, "magnetic_order": "none"}, "notes_on_the_results": {"notes": ["The basins leave out 4% of the cell, where the density is under 0.001 electrons per bohr³.", "The remaining notes are on the crystal's structure and ground state.", "The crystal lies 48 meV per atom above another structure of this formula, one built by analogy with a form of Ho₂Se₃O₉, in space group P-1."]}, "run_times": {"this_property": ["Our DFT code, r²SCAN single point with Bader charges (28 atoms, 5×5×5 k-mesh): 14 s on 16 vCPUs (AMD EPYC)."]}}